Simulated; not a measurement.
{"formula": "NiGe4", "space_group": "P4/mmm", "property": "plasma frequency and Fermi velocity", "method": {"name": "r²SCAN+rVV10", "program": "The DFT code and BoltzTraP2 26.3.1", "known_error": "In our tests on 28 metals, its plasma frequencies missed the measured ones by 13% in the median and were mostly too high, most of all in the magnets Fe and FeSn, at 1.7 and 2.6 times the measured."}, "notes": ["BoltzTraP2 interpolated the bands from 224 irreducible k-points. The sums over the Fermi surface are at 300 K, without spin–orbit coupling. The plasma frequency is Drude's, unscreened. All electrons are taken to have one mean free path λ, which isn't calculated. Correlations that make electrons heavier are left out."], "caution": "The crystal's structure or ground state is in some doubt; see the notes after the results.", "structure": {"cell": {"a": 3.936, "c": 5.459}, "sites": [["Ni", "1a", 0, 0, 0], ["Ge", "4i", 0, 0.5, 0.2665]], "relaxed_in": "r²SCAN+rVV10", "starting_structure": "a guess, made by putting other elements into a structure that a learned potential had relaxed, and scaling its cell"}, "values": {"plasma_frequency_eV": 7.38, "rms_fermi_velocity_1e5_m_per_s": 9.93, "resistivity_times_mean_free_path_1e-16_ohm_m2": 9.33, "lowest_plasma_frequency_eV": 6.9, "highest_plasma_frequency_eV": 7.6, "resistivity_times_mean_free_path_along_best_axis_1e-16_ohm_m2": 8.91, "resistivity_times_mean_free_path_along_worst_axis_1e-16_ohm_m2": 10.3}, "ground_state": {"method": "r²SCAN+rVV10", "program": "dft", "energy_above_hull_meV_per_atom": 186, "magnetic_order": "none"}, "notes_on_the_results": {"notes": ["The plasma frequency is 7.60 eV in the ab plane and 6.90 along c, with a root mean square of 7.38. On their own k-mesh, these sums have 0.36 states per eV and atom at the Fermi level.", "The resistivity times λ is 8.91 × 10⁻¹⁶ Ω m² in the ab plane and 10.3 along c, with a harmonic mean of 9.33.", "The remaining notes are on the crystal's structure and ground state.", "The crystal's relaxation moved far from the starting structure.", "The crystal's relaxation began in space group P4/nbm with 10 atoms in the primitive cell, and ended within 0.03 Å of the higher symmetry of space group P4/mmm."]}, "run_times": {"this_property": ["r²SCAN+rVV10 single point with band energies, 3 runs (5 atoms, 490 k-points): from 13 s (bands at 100 k-points) to 23 s (bands at 320 k-points) on 4 vCPUs (AMD EPYC), summing to 49 s.", "BoltzTraP2, band interpolation and Boltzmann transport, 2 runs (5 atoms, 5 bands): 12 s (224 irreducible k-points) and 15 s (100 irreducible k-points) on 4 vCPUs (AMD EPYC).", "Together these used 5.1 vCPU-minutes."]}}